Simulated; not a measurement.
{"material": "Fd-3m MgSc₂S₄(110) on P-3m1 Mg₃Nb₆O₁₁(11-20)", "family": "junctions of semiconductors and insulators", "design": {"substrate": "Mg3Nb6O11", "film": "MgSc2S4", "fit": 1}, "method": "One abrupt interface between two stoichiometric slabs in vacuum, at 0 K, with the film strained to the substrate. Indices are on the axes of each space group's standard setting. Each crystal was relaxed beforehand in r²SCAN+rVV10 in VASP. The learned potential PET-MAD ranked its faces and endings, and with D3 chose the arrangement, and but for magnetic metals and some other magnets set the film's thinning and inner displacements and each slab's far face, which DFT holds as they are. r²SCAN+rVV10 in our DFT code (PAW, 480 eV, dipole correction) relaxed up to 6 Å on each side of the interface, and the same atoms of each slab alone, for up to three pairs of endings. The values are those of the pair with the highest work of separation less the cost of its two cuts, which is the potential's less what the bare slabs gain in DFT. Band edges are those of the unstrained bulk crystals in HSE06, plus any spin–orbit shift from r²SCAN in VASP, lined up by the atoms' potentials in each slab's middle, and followed to the interface along any field there.", "check_against_measurements": {"summary": "The valence offsets were compared with published measurements on 103 pairs, whatever face was measured, and the conduction offsets on 40, many of them derived from measured gaps. They were 0.91 and 0.93 eV off (root mean square). Half of the valence offsets were within 0.38 eV, but 19 missed by over 1 eV, and the worst by 3.9 eV. Sorted afterwards, those with a face that is said to be made neutral by a partly filled plane, or with a warning of a field, did no better than predicting no change, and those with a gap of over 6 eV were about 1.2 eV off. The work and the dipole are unchecked. About a fifth of the library was added after this comparison: most of its magnets, ordered alloys and semimetals, every crystal of over 24 atoms, and those with Pr, Nd or a noble gas.", "properties": {"valence offset": {"bar": "missed, with a mean error in a change of 0.92 eV, against a bar of 0.35 and 1.76 for predicting no change", "least_change_taken_as_resolved": "0.95 eV"}, "conduction offset": {"bar": "missed, with a mean error in a change of 0.70 eV, against a bar of 0.35 and 1.42 for predicting no change", "least_change_taken_as_resolved": "0.95 eV"}}}, "known_limit": "Our DFT code often warns that a k-mesh, which is shifted off Γ, lacks the crystal's symmetry. For 107 bulk crystals with that warning, the HSE06 gaps were within 0.1 eV of VASP's. Its effect on the slabs is untested.", "warnings": ["Nothing tests how far the two crystals would react in time, or whether this interface could be grown. Other faces, endings or oxygen contents can give very different values."], "caution": "Some of these results are doubtful; see the notes after them.", "substrate": {"formula": "Mg3Nb6O11", "space_group": "P-3m1", "lattice_lengths_A": [6.031, 6.031, 7.445], "face": "(11-20)", "cells_in_the_ending": 1, "outer_planes_before_relaxing": "Nb₂O₃, Mg₃Nb₂O₅ at 1.5 Å, Nb₄O₆ at 3.0 Å (the cut goes through a plane of Nb₄O₆, and leaves it partly filled, with Nb₂O₃)", "on_the_relaxed_bare_face": "each element's outermost atom lies at a depth of 0.0 Å for O, 0.2 Å for Nb and 1.6 Å for Mg", "hse06_gap_eV": 1.18, "r2scan_rvv10_gap_without_spin_orbit_coupling_eV": 0.48, "spin_orbit_coupling_included": true, "bare_ionisation_energy_eV": 4.08, "bare_electron_affinity_eV": 2.9}, "film": {"formula": "MgSc2S4", "space_group": "Fd-3m", "lattice_lengths_A": [10.634, 10.634, 10.634], "face": "(110)", "cells_in_the_ending": 1, "outer_planes_before_relaxing": "ScS₂, Mg₂Sc₂S₄ at 2.0 Å (the cut goes through a plane of Sc₂S₄, and leaves it partly filled, with ScS₂)", "on_the_relaxed_bare_face": "each element's outermost atom lies at a depth of 0.0 Å for S, 0.4 Å for Sc and 1.6 Å for Mg", "note": "The lattice lengths are the unstrained crystal's, and the bare levels the strained film's.", "hse06_gap_eV": 2.61, "r2scan_rvv10_gap_without_spin_orbit_coupling_eV": 1.96, "spin_orbit_coupling_included": false, "bare_ionisation_energy_eV": 6.31, "bare_electron_affinity_eV": 3.7}, "fit": "1 cell of MgSc₂S₄(110) on 1 of Mg₃Nb₆O₁₁(11-20), with [1-10] along [0001], in 77.8 Å² and 230 atoms; the film is strained by −1.0% and −1.8% in the plane and +1.2% along its normal", "values": {"valence_offset_eV": -2.2, "conduction_offset_eV": -0.78, "work_of_separation_J_per_m2": 1.82, "shortest_distance_across_A": 1.97, "interface_dipole_eV": 0.03, "alignment": "staggered (type II), with the lower conduction edge in MgSc₂S₄ and the higher valence edge in Mg₃Nb₆O₁₁"}, "standard_errors": {"valence_offset_eV": 0.2, "conduction_offset_eV": 0.2, "interface_dipole_eV": 0.2}, "definitions": {"valence_offset_eV": "The film's valence edge less the substrate's.", "conduction_offset_eV": "The film's conduction edge less the substrate's.", "work_of_separation_J_per_m2": "The energy to part the interface into two relaxed slabs, with the film still strained.", "shortest_distance_across_A": "The shortest distance between an atom of the substrate and one of the film.", "interface_dipole_eV": "How far joining raises the film's levels against the substrate's, from where a common vacuum level puts them.", "standard_errors": "Rough allowances for tied endings, a field in a slab, charge in r²SCAN's bands or a semimetal's gap on the k-mesh. They aren't statistical, and leave out the method's own error."}, "search": ["the learned potential PET-MAD, with D3's dispersion, relaxed 32 placings of 2 pairs of endings, and has a work of separation of 2.01 J/m² for this one", "Mg₃Nb₆O₁₁ ends, before relaxing and in one cell of its face, in Nb₂O₃, Mg₃Nb₂O₅ at 1.5 Å, Nb₄O₆ at 3.0 Å (the cut goes through a plane of Nb₄O₆, and leaves it partly filled, with Nb₂O₃)", "MgSc₂S₄ ends, before relaxing and in one cell of its face, in ScS₂, Mg₂Sc₂S₄ at 2.0 Å (the cut goes through a plane of Sc₂S₄, and leaves it partly filled, with ScS₂)"], "other_endings": ["in the same DFT with Mg₃Nb₆O₁₁ ending in Nb₂O₃, Mg₃Nb₂O₅ at 1.6 Å (the cut goes through a plane of Nb₄O₆, and leaves it partly filled, with Nb₂O₃), which ranks 0.06 J/m² behind: valence offset −1.60 eV, conduction offset −0.17 eV, dipole +0.71 eV and work of separation 1.55 J/m², with a bare ionisation energy of 4.00 eV for Mg₃Nb₆O₁₁ and Mg–O nearest across (its joined cell's furthest atom, of S, moved 2.08 Å; less sure, for a field in a slab, next to no gap in the joined cell, states deep in a bare slab's gap, a rearranged joined cell and a rearranged bare slab)"], "bonding": "shortest distance across 1.97 Å (Sc–O, the film's atom first); contacts within 1.17 times their covalent radii and 0.7 Å of both atoms' shortest: Sc–O 3.9 per nm² at 1.97–2.06 Å, S–Nb 7.7 per nm² at 2.54–2.71 Å, S–Mg 1.3 per nm² at 2.58 Å, Mg–Nb 1.3 per nm² at 3.16 Å", "structure": {"cell_A": [[7.445, 0.0, 0.0], [0.0, 10.446, 0.0], [0.0, 0.0, 57.6]], "symbols": "O O O Nb Nb Mg Mg Mg Nb Nb O O O O O Nb Nb O O O O O O Nb Nb Mg Mg Mg Nb Nb O O O O O Nb Nb O O O O O O Nb Nb Mg Mg Mg Nb Nb O O O O O Nb Nb O O O O O O Nb Nb Mg Mg Mg Nb Nb O O O O O Nb Nb O O O O O O Nb Nb Mg Mg Mg Nb Nb O O O O O Nb Nb O O O O O O Nb Nb Mg Mg Mg Nb Nb O O O O O Nb Nb O O O O O O Nb Nb Mg Mg Mg Nb Nb O O O O O Nb Nb O O O O O O Nb Nb Mg Mg Mg Nb Nb O O O O O Nb Nb O O O S Sc S Mg Mg Sc Sc S S S S S S Sc Sc S S Mg Mg Sc Sc S S S S S S Sc Sc S S Mg Mg Sc Sc S S S S S S Sc Sc S S Mg Mg Sc Sc S S S S S S Sc Sc S S Mg Mg Sc Sc S S S S S Sc S", "substrate_atoms": 160, "positions_from_the_learned_potential_A": [[3.66, 7.54, 6.86], [1.21, 4.41, 7.14], [6.11, 5.95, 7.08], [4.93, 4.42, 7.17], [2.5, 5.98, 7.1], [7.41, 5.22, 8.5], [7.01, 1.83, 8.75], [0.5, 8.55, 8.73], [2.46, 3.58, 8.45], [4.83, 6.92, 8.32], [1.42, 1.8, 8.49], [6.08, 8.61, 8.57], [3.76, 0.02, 8.65], [6.13, 3.49, 8.48], [1.26, 6.82, 8.46], [2.61, 6.02, 9.86], [4.83, 4.43, 9.85], [6.14, 6.02, 9.86], [1.29, 4.39, 9.91], [3.71, 2.62, 10.01], [3.74, 7.82, 9.96], [1.28, 9.65, 10.08], [6.19, 0.79, 10.11], [4.87, 9.63, 10.01], [2.61, 0.81, 9.99], [0.01, 10.43, 11.52], [6.85, 6.94, 11.48], [0.56, 3.47, 11.53], [2.6, 8.85, 11.5], [4.85, 1.6, 11.5], [1.39, 6.97, 11.46], [6.04, 3.48, 11.47], [3.73, 5.24, 11.48], [6.18, 8.81, 11.51], [1.26, 1.63, 11.49], [2.58, 0.81, 12.89], [4.86, 9.64, 12.89], [6.16, 0.82, 12.9], [1.28, 9.63, 12.9], [3.72, 7.83, 13.0], [3.72, 2.61, 13.0], [1.28, 4.41, 13.09], [6.16, 6.04, 13.09], [4.86, 4.42, 13.11], [2.58, 6.03, 13.11], [0.0, 5.22, 14.5], [6.88, 1.74, 14.5], [0.57, 8.71, 14.5], [2.58, 3.61, 14.5], [4.86, 6.84, 14.5], [1.39, 1.74, 14.5], [6.05, 8.71, 14.5], [3.72, 0.0, 14.5], [6.16, 3.59, 14.5], [1.28, 6.85, 14.5], [2.58, 6.03, 15.9], [4.86, 4.42, 15.9], [6.16, 6.04, 15.92], [1.28, 4.41, 15.92], [3.72, 2.61, 16.01], [3.72, 7.83, 16.01], [1.28, 9.63, 16.11], [6.16, 0.82, 16.11], [4.86, 9.64, 16.12], [2.58, 0.81, 16.12], [0.0, 0.0, 17.52], [6.88, 6.96, 17.52], [0.57, 3.48, 17.52], [2.58, 8.83, 17.52], [4.86, 1.61, 17.52], [1.39, 6.96, 17.52], [6.05, 3.48, 17.52], [3.72, 5.22, 17.52], [6.16, 8.82, 17.52], [1.28, 1.63, 17.52], [2.58, 0.81, 18.92], [4.86, 9.64, 18.92], [6.16, 0.82, 18.93], [1.28, 9.63, 18.93], [3.72, 7.83, 19.03], [3.72, 2.61, 19.03], [1.28, 4.41, 19.12], [6.16, 6.04, 19.12], [4.86, 4.42, 19.14], [2.58, 6.03, 19.14], [0.0, 5.22, 20.54], [6.88, 1.74, 20.54], [0.57, 8.71, 20.54], [2.58, 3.61, 20.54], [4.86, 6.84, 20.54], [1.39, 1.74, 20.54], [6.05, 8.71, 20.54], [3.72, 0.0, 20.54], [6.16, 3.59, 20.54], [1.28, 6.85, 20.54], [2.58, 6.03, 21.93], [4.86, 4.42, 21.93], [6.16, 6.04, 21.95], [1.28, 4.41, 21.95], [3.72, 2.61, 22.04], [3.72, 7.83, 22.04], [1.28, 9.63, 22.14], [6.16, 0.82, 22.14], [4.86, 9.64, 22.15], [2.58, 0.81, 22.15], [0.0, 0.0, 23.55], [6.88, 6.96, 23.55], [0.57, 3.48, 23.55], [2.58, 8.83, 23.55], [4.86, 1.61, 23.55], [1.39, 6.96, 23.55], [6.05, 3.48, 23.55], [3.72, 5.22, 23.55], [6.16, 8.82, 23.55], [1.28, 1.63, 23.55], [2.58, 0.81, 24.95], [4.86, 9.64, 24.95], [6.16, 0.82, 24.96], [1.28, 9.63, 24.96], [3.72, 7.83, 25.06], [3.72, 2.61, 25.06], [1.28, 4.41, 25.15], [6.16, 6.04, 25.15], [4.86, 4.42, 25.17], [2.58, 6.03, 25.17], [7.43, 5.22, 26.56], [6.88, 1.76, 26.55], [0.58, 8.71, 26.56], [2.58, 3.63, 26.57], [4.84, 6.83, 26.58], [1.4, 1.74, 26.53], [6.06, 8.69, 26.6], [3.76, 10.4, 26.56], [6.15, 3.61, 26.55], [1.26, 6.85, 26.56], [2.55, 6.04, 28.03], [4.84, 4.43, 28.02], [6.15, 6.05, 27.99], [1.27, 4.4, 28.0], [3.75, 2.6, 27.98], [3.76, 7.84, 28.11], [1.33, 9.6, 28.16], [6.18, 0.8, 28.12], [4.91, 9.65, 28.23], [2.63, 0.78, 28.13], [0.05, 0.02, 29.56], [6.96, 7.16, 29.35], [0.49, 3.35, 29.51], [2.63, 8.84, 29.61], [4.92, 1.74, 29.59], [1.39, 7.06, 29.5], [6.06, 3.51, 29.44], [3.59, 5.12, 29.54], [6.2, 8.9, 29.67], [1.31, 1.59, 29.41], [2.59, 1.02, 30.91], [4.99, 9.87, 31.12], [6.22, 0.95, 30.83], [1.39, 9.65, 31.0], [3.73, 2.73, 30.92], [3.14, 2.88, 50.74], [3.15, 5.12, 50.17], [3.15, 7.67, 50.36], [3.16, 1.39, 48.86], [6.88, 3.98, 48.36], [1.46, 8.02, 48.5], [4.85, 8.01, 48.5], [4.98, 5.37, 48.54], [5.12, 10.41, 48.61], [1.32, 5.37, 48.54], [1.19, 10.42, 48.6], [3.15, 7.73, 46.73], [6.88, 7.88, 46.92], [6.88, 10.44, 46.8], [3.15, 5.16, 46.63], [3.15, 2.66, 46.6], [6.88, 2.54, 46.54], [6.88, 6.56, 44.79], [3.16, 9.13, 44.79], [5.01, 2.63, 44.79], [1.3, 2.62, 44.8], [1.18, 0.07, 44.79], [1.41, 5.18, 44.79], [5.13, 0.08, 44.79], [4.9, 5.18, 44.79], [6.88, 2.56, 43.02], [3.15, 2.69, 43.01], [3.15, 5.24, 42.89], [6.88, 0.02, 42.89], [6.88, 7.92, 42.77], [3.16, 7.79, 42.77], [3.16, 1.34, 40.99], [6.88, 3.91, 40.99], [1.29, 7.85, 40.99], [5.02, 7.85, 40.99], [4.9, 5.3, 40.99], [5.13, 10.4, 40.99], [1.41, 5.3, 40.99], [1.17, 10.4, 40.99], [3.16, 7.79, 39.21], [6.88, 7.91, 39.21], [6.88, 0.01, 39.08], [3.15, 5.24, 39.09], [3.15, 2.69, 38.97], [6.88, 2.56, 38.96], [6.82, 6.39, 37.42], [3.14, 9.03, 37.17], [4.99, 2.64, 37.2], [1.32, 2.63, 37.21], [1.19, 0.04, 37.1], [1.41, 5.16, 37.14], [5.05, 0.09, 37.22], [4.81, 5.15, 37.1], [7.0, 2.35, 35.22], [3.15, 2.79, 35.41], [3.04, 5.35, 35.19], [6.75, 10.14, 35.51], [6.96, 7.69, 35.48], [3.27, 7.9, 35.02], [1.66, 1.66, 33.92], [7.17, 4.25, 33.55], [1.85, 8.53, 32.77], [5.32, 7.6, 33.66], [4.94, 5.1, 33.35], [3.43, 0.14, 33.1], [1.49, 5.92, 33.1], [6.84, 9.54, 33.05], [3.89, 7.6, 31.45], [3.23, 4.62, 31.44], [1.07, 3.01, 31.95]], "relaxed_positions_A": [[3.66, 7.54, 6.86], [1.21, 4.41, 7.14], [6.11, 5.95, 7.08], [4.93, 4.42, 7.17], [2.5, 5.98, 7.1], [7.41, 5.22, 8.5], [7.01, 1.83, 8.75], [0.5, 8.55, 8.73], [2.46, 3.58, 8.45], [4.83, 6.92, 8.32], [1.42, 1.8, 8.49], [6.08, 8.61, 8.57], [3.76, 0.02, 8.65], [6.13, 3.49, 8.48], [1.26, 6.82, 8.46], [2.61, 6.02, 9.86], [4.83, 4.43, 9.85], [6.14, 6.02, 9.86], [1.29, 4.39, 9.91], [3.71, 2.62, 10.01], [3.74, 7.82, 9.96], [1.28, 9.65, 10.08], [6.19, 0.79, 10.11], [4.87, 9.63, 10.01], [2.61, 0.81, 9.99], [0.01, 10.43, 11.52], [6.85, 6.94, 11.48], [0.56, 3.47, 11.53], [2.6, 8.85, 11.5], [4.85, 1.6, 11.5], [1.39, 6.97, 11.46], [6.04, 3.48, 11.47], [3.73, 5.24, 11.48], [6.18, 8.81, 11.51], [1.26, 1.63, 11.49], [2.58, 0.81, 12.89], [4.86, 9.64, 12.89], [6.16, 0.82, 12.9], [1.28, 9.63, 12.9], [3.72, 7.83, 13.0], [3.72, 2.61, 13.0], [1.28, 4.41, 13.09], [6.16, 6.04, 13.09], [4.86, 4.42, 13.11], [2.58, 6.03, 13.11], [0.0, 5.22, 14.5], [6.88, 1.74, 14.5], [0.57, 8.71, 14.5], [2.58, 3.61, 14.5], [4.86, 6.84, 14.5], [1.39, 1.74, 14.5], [6.05, 8.71, 14.5], [3.72, 0.0, 14.5], [6.16, 3.59, 14.5], [1.28, 6.85, 14.5], [2.58, 6.03, 15.9], [4.86, 4.42, 15.9], [6.16, 6.04, 15.92], [1.28, 4.41, 15.92], [3.72, 2.61, 16.01], [3.72, 7.83, 16.01], [1.28, 9.63, 16.11], [6.16, 0.82, 16.11], [4.86, 9.64, 16.12], [2.58, 0.81, 16.12], [0.0, 0.0, 17.52], [6.88, 6.96, 17.52], [0.57, 3.48, 17.52], [2.58, 8.83, 17.52], [4.86, 1.61, 17.52], [1.39, 6.96, 17.52], [6.05, 3.48, 17.52], [3.72, 5.22, 17.52], [6.16, 8.82, 17.52], [1.28, 1.63, 17.52], [2.58, 0.81, 18.92], [4.86, 9.64, 18.92], [6.16, 0.82, 18.93], [1.28, 9.63, 18.93], [3.72, 7.83, 19.03], [3.72, 2.61, 19.03], [1.28, 4.41, 19.12], [6.16, 6.04, 19.12], [4.86, 4.42, 19.14], [2.58, 6.03, 19.14], [0.0, 5.22, 20.54], [6.88, 1.74, 20.54], [0.57, 8.71, 20.54], [2.58, 3.61, 20.54], [4.86, 6.84, 20.54], [1.39, 1.74, 20.54], [6.05, 8.71, 20.54], [3.72, 0.0, 20.54], [6.16, 3.59, 20.54], [1.28, 6.85, 20.54], [2.58, 6.03, 21.93], [4.86, 4.42, 21.93], [6.16, 6.04, 21.95], [1.28, 4.41, 21.95], [3.72, 2.61, 22.04], [3.72, 7.83, 22.04], [1.28, 9.63, 22.14], [6.16, 0.82, 22.14], [4.86, 9.64, 22.15], [2.58, 0.81, 22.15], [0.0, 0.0, 23.55], [6.88, 6.96, 23.55], [0.57, 3.48, 23.55], [2.58, 8.83, 23.55], [4.86, 1.61, 23.55], [1.39, 6.96, 23.55], [6.05, 3.48, 23.55], [3.72, 5.22, 23.55], [6.16, 8.82, 23.55], [1.28, 1.63, 23.55], [2.58, 0.81, 24.95], [4.86, 9.64, 24.95], [6.16, 0.82, 24.96], [1.28, 9.63, 24.96], [3.72, 7.83, 25.06], [3.72, 2.61, 25.06], [1.28, 4.41, 25.15], [6.16, 6.04, 25.15], [4.86, 4.42, 25.17], [2.58, 6.03, 25.17], [7.44, 5.22, 26.56], [6.88, 1.75, 26.55], [0.59, 8.71, 26.55], [2.58, 3.62, 26.56], [4.84, 6.83, 26.57], [1.41, 1.72, 26.56], [6.06, 8.7, 26.61], [3.76, 10.42, 26.56], [6.15, 3.6, 26.56], [1.27, 6.85, 26.57], [2.57, 6.04, 28.02], [4.84, 4.43, 28.01], [6.15, 6.04, 27.99], [1.27, 4.4, 28.0], [3.74, 2.6, 28.0], [3.77, 7.84, 28.11], [1.34, 9.61, 28.17], [6.19, 0.81, 28.13], [4.91, 9.65, 28.22], [2.64, 0.79, 28.14], [0.05, 0.03, 29.56], [6.99, 7.17, 29.3], [0.46, 3.35, 29.47], [2.64, 8.83, 29.59], [4.92, 1.73, 29.59], [1.41, 7.07, 29.51], [6.03, 3.49, 29.45], [3.61, 5.11, 29.56], [6.21, 8.9, 29.65], [1.32, 1.6, 29.43], [2.61, 1.02, 30.92], [5.01, 9.85, 31.11], [6.22, 0.96, 30.84], [1.4, 9.63, 31.0], [3.77, 2.71, 30.99], [3.13, 2.88, 50.77], [3.14, 5.12, 50.2], [3.14, 7.67, 50.38], [3.14, 1.4, 48.89], [6.86, 3.98, 48.38], [1.44, 8.02, 48.53], [4.84, 8.01, 48.53], [4.97, 5.37, 48.57], [5.11, 10.41, 48.64], [1.31, 5.38, 48.57], [1.18, 10.42, 48.63], [3.14, 7.74, 46.76], [6.86, 7.88, 46.95], [6.86, 10.44, 46.83], [3.14, 5.16, 46.66], [3.14, 2.67, 46.63], [6.86, 2.54, 46.57], [6.86, 6.57, 44.82], [3.14, 9.13, 44.82], [5.0, 2.63, 44.82], [1.28, 2.63, 44.82], [1.16, 0.08, 44.82], [1.4, 5.18, 44.82], [5.12, 0.08, 44.82], [4.88, 5.18, 44.82], [6.87, 2.57, 43.05], [3.14, 2.69, 43.04], [3.14, 5.24, 42.92], [6.86, 0.02, 42.92], [6.86, 7.92, 42.8], [3.14, 7.79, 42.8], [3.14, 1.34, 41.02], [6.86, 3.91, 41.02], [1.28, 7.86, 41.02], [5.01, 7.85, 41.02], [4.89, 5.3, 41.02], [5.12, 10.4, 41.02], [1.39, 5.31, 41.02], [1.16, 10.41, 41.02], [3.14, 7.79, 39.24], [6.86, 7.92, 39.24], [6.86, 0.02, 39.11], [3.14, 5.24, 39.12], [3.14, 2.69, 39.0], [6.86, 2.57, 38.99], [6.79, 6.37, 37.44], [3.13, 9.03, 37.16], [4.98, 2.65, 37.18], [1.3, 2.63, 37.21], [1.17, 0.04, 37.16], [1.39, 5.17, 37.19], [5.03, 0.1, 37.27], [4.77, 5.15, 37.14], [6.99, 2.38, 35.26], [3.12, 2.79, 35.43], [2.98, 5.38, 35.16], [6.74, 10.14, 35.52], [6.82, 7.72, 35.54], [3.2, 7.9, 35.04], [1.67, 1.66, 33.87], [7.13, 4.23, 33.51], [1.8, 8.56, 32.72], [5.24, 7.67, 33.63], [4.91, 5.13, 33.39], [3.45, 0.11, 33.14], [1.43, 5.94, 33.14], [6.83, 9.58, 33.06], [3.85, 7.59, 31.45], [3.25, 4.59, 31.42], [1.08, 3.01, 31.95]], "largest_force_eV_per_A": 0.063}, "notes_on_the_results": {"warnings": ["Alone, the slab of Mg₃Nb₆O₁₁ has states deep in its gap, as a face that isn't fully reconstructed does. Its bare levels, the dipole and the work may therefore be far from a real surface's, and so may the line-up where the crystals hardly bond.", "The slab of MgSc₂S₄ carries a field, by which its levels are put 0.15 eV lower at the interface than in its middle. The values are less sure for that.", "MgSc₂S₄'s bare levels, and so the dipole, are those of its partly filled plane, and may be far from a real surface's. So may the line-up, where the crystals hardly bond.", "In r²SCAN's narrower gaps the two crystals' bands overlap, so charge that passes between them may make the offsets too small.", "The joined cell has rearranged, moving an atom of S in MgSc₂S₄ by 2.2 Å, and another search could end elsewhere.", "Alone, the slab of MgSc₂S₄ has rearranged, moving an atom of S by 1.5 Å. Its bare levels are that slab's, and the work is measured against it."]}, "run_times": ["structure search with the learned potential PET-MAD and D3 (230 atoms): 691 s on 16 vCPUs (AMD EPYC).", "r²SCAN+rVV10 potentials and edges of a bulk crystal in our DFT code, 2 runs (14 to 20 atoms): 6 to 10 s each on 16 vCPUs (AMD EPYC).", "HSE06 band edges of a bulk crystal in our DFT code, 2 runs (14 to 20 atoms): 12 s each on 16 vCPUs (AMD EPYC).", "r²SCAN+rVV10 relaxation of a slab in our DFT code, 5 runs (70 to 230 atoms): 85 to 2,103 s each on 16 vCPUs (AMD EPYC, Intel Xeon).", "r²SCAN+rVV10 single point of a slab in our DFT code, 5 runs (70 to 230 atoms): 54 to 556 s each on 16 vCPUs (Intel Xeon)."]}